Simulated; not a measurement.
{"property": "segregation of a dopant, solute or vacancy to a planar fault", "host": "Ru", "host_structure": "fcc", "fault": "coherent twin boundary on (1 1 1)", "guest": "interstitial N", "series": ["Interstitials at the coherent twin boundary on (1 1 1) in fcc Ru"], "definition": "A segregation energy is that of the cell with the guest at a site, less that with it at the reference, 7.6 Å from the fault's middle. A negative one means that the fault binds the guest.", "method": "r²SCAN, with plane waves and PAW, in a fixed periodic cell of 192 sites, in which the faults lie 17 Å apart and the guest 9.3 Å from its images. The learned potential PET-MAD, which knows no charge, relaxed 11 starts, in the empty spheres near the fault and far from it. r²SCAN relaxed every atom from 5 starts, among them the potential's lowest forms, keeping each start's symmetry. The plane waves faded out smoothly about a cutoff of 510 eV, with Gaussian smearing of 0.2 eV, and energies are taken to zero width. It was relaxed on 4×4×1 k-points, and its energy is on 7×7×2. The DFT code's search for lower electronic states ran on each final structure, on the coarser mesh, and included magnetic ones. PBEsol and RPBE repeated the main sites as single points on r²SCAN's structures, at 480 and 480 eV. The structures were scaled by 0.996 for PBEsol and 1.012 for RPBE, which brings the pure host to that functional's own volume. There is no spin–orbit coupling, and no vibration or temperature. Neighbours are listed out to 3.27 Å, or to 1.22 times the nearest one's distance if that is more.", "known_errors": "These segregation energies haven't been checked against measurements. Wider or longer cells, or denser k-meshes, moved the energies of ten substitutional solutes in nonmagnetic elemental metals by 0.005 eV (5%) on average, and at most by 0.02. Larger cells weren't tried in compounds. A search with three times the starts and no symmetry changed one of 13 cases drawn at random, none of them an interstitial, by over 0.01 eV. That was Ni in TiN, by 0.06, which can leave its site in several directions. A metal's expansion is an estimate, corrected by the finer mesh's stress and a guessed stiffness, and can differ by 0.05 Å from its relaxed structure's.", "segregation_energy_on_the_lowest_site_found_in_the_fault's_own_layers_eV": {"r2SCAN": 0.888, "PBEsol": 0.856, "RPBE": 0.805}, "agreement": "The methods agree on the sign. They span 0.083, or 10% of their mean size.", "lowest_site_near_the_fault": {"height_ang": -3.27, "segregation_energy_eV": {"r2SCAN": 0.053, "PBEsol": 0.047, "RPBE": 0.052}}, "sites": [{"height_ang": 0.72, "segregation_energy_eV": {"r2SCAN": 1.605}, "r2SCAN": {"neighbours_ang": "1 Ru at 1.834, 3 Ru at 1.873, 1 Ru at 2.961, 6 Ru at 3.074, 3 Ru at 3.181", "bader_charge_e": -0.97, "segregation_on_the_coarser_mesh_eV": 1.694}}, {"height_ang": 1.24, "segregation_energy_eV": {"r2SCAN": 0.888, "PBEsol": 0.856, "RPBE": 0.805}, "r2SCAN": {"neighbours_ang": "3 Ru at 1.957, 3 Ru at 2.060, 1 Ru at 3.195", "bader_charge_e": -1.12, "segregation_on_the_coarser_mesh_eV": 0.928}}, {"height_ang": 2.73, "segregation_energy_eV": {"r2SCAN": 1.549}, "r2SCAN": {"neighbours_ang": "1 Ru at 1.867, 3 Ru at 1.875, 9 Ru at 3.163, 3 Ru at 3.173", "bader_charge_e": -0.99, "segregation_on_the_coarser_mesh_eV": 1.625}}, {"height_ang": -3.27, "segregation_energy_eV": {"r2SCAN": 0.053, "PBEsol": 0.047, "RPBE": 0.052}, "r2SCAN": {"neighbours_ang": "3 Ru at 2.009, 3 Ru at 2.031", "bader_charge_e": -1.12, "segregation_on_the_coarser_mesh_eV": 0.069}}, {"height_ang": -7.63, "role": "the reference", "stands_at_eV": 0.0, "r2SCAN": {"neighbours_ang": "6 Ru at 2.016", "bader_charge_e": -1.12}}], "relaxation_volume_at_the_reference_from_the_cell's_pressure_r2SCAN_ang3": 7.1, "clean_fault_r2SCAN": {"energy_mJ_per_m2": -252, "expansion_along_the_normal_ang": -0.04, "volume_for_each_site_ang3": 13.53}, "perfect_crystal_r2SCAN": {"space_group": "Fm-3m (225)", "unstrained_cell_to_which_the_indices_refer": {"a_ang": 3.786, "b_ang": 3.786, "c_ang": 3.786, "alpha": 90.0, "beta": 90.0, "gamma": 90.0}, "bulk_modulus_at_fixed_shape_and_sites_GPa": 332}, "structures_r2SCAN": {"about": "The atoms are those nearest the guest, in Å from it, with z along the fault's normal.", "cell_ang": [[8.031, -4.636, 0.0], [0.0, 9.273, 0.0], [0.0, 0.0, 34.883]], "at_a_height_of_1.24_ang": ["N 0.000 0.000 0.000", "Ru -1.444 -0.834 1.023", "Ru 0.000 1.668 1.023", "Ru 1.444 -0.834 1.023", "Ru 1.389 0.802 -1.292", "Ru 0.000 -1.604 -1.292", "Ru -1.389 0.802 -1.292", "Ru 0.000 0.000 3.195", "Ru 2.723 1.572 0.937", "Ru 0.000 -3.144 0.937", "Ru -2.723 1.572 0.937", "Ru -2.690 -1.553 -1.261", "Ru 2.690 -1.553 -1.261", "Ru 0.000 3.106 -1.261", "Ru -1.355 -0.783 -3.416", "Ru 0.000 1.565 -3.416", "Ru 1.355 -0.783 -3.416", "Ru 1.352 2.310 3.138", "Ru 2.677 0.016 3.138", "Ru -1.324 -2.326 3.138", "Ru 1.324 -2.326 3.138", "Ru -2.677 0.016 3.138", "Ru -1.352 2.310 3.138", "Ru 4.012 -0.776 0.887", "Ru -2.678 -3.087 0.887", "Ru -1.334 3.863 0.887", "Ru 1.334 3.863 0.887", "Ru 2.678 -3.087 0.887", "Ru -4.012 -0.776 0.887", "Ru 2.673 3.080 -1.243"], "at_the_reference": ["N 0.000 0.000 0.000", "Ru -1.422 -0.821 -1.168", "Ru 1.421 0.820 1.171", "Ru 0.000 1.642 -1.168", "Ru 1.422 -0.821 -1.168", "Ru 0.000 -1.641 1.171", "Ru -1.421 0.820 1.171", "Ru 2.714 1.567 -1.117", "Ru -2.713 -1.566 1.121", "Ru 0.000 -3.133 -1.117", "Ru 2.713 -1.566 1.121", "Ru -2.714 1.567 -1.117", "Ru 0.000 3.133 1.121", "Ru 0.000 0.000 3.329", "Ru 0.000 0.000 -3.347", "Ru 4.005 -0.774 -1.088", "Ru -2.673 -3.081 -1.088", "Ru -1.332 3.855 -1.088", "Ru 1.332 3.855 -1.088", "Ru 2.673 -3.081 -1.088", "Ru -4.005 -0.774 -1.088", "Ru 2.672 3.083 1.092", "Ru 4.006 0.772 1.092", "Ru -1.334 -3.855 1.092", "Ru 1.334 -3.855 1.092", "Ru -4.006 0.772 1.092", "Ru -2.672 3.083 1.092", "Ru 1.325 2.324 3.271", "Ru 2.675 -0.014 3.271", "Ru -1.350 -2.310 3.271"]}, "run_times": ["r²SCAN relaxation of the perfect crystal, in the DFT code (1 atoms): 14 s on 8 vCPUs (AMD EPYC).", "r²SCAN relaxation of a fault, with single points of it and of the perfect crystal, in the DFT code (16 atoms): 452 s on 16 vCPUs (AMD EPYC).", "a search of a guest's sites and forms on the learned potential PET-MAD (192 atoms): 61 s on 16 vCPUs (AMD EPYC).", "r²SCAN runs of the wide cell without a guest, in the DFT code, 2 runs (192 atoms): 383 to 582 s each on 16 vCPUs (AMD EPYC, Intel Xeon).", "r²SCAN relaxation and single point of a guest at one site, in the DFT code, 5 runs (193 atoms): 2,301 to 10,884 s each on 32 vCPUs (AMD EPYC, AMD EPYC 9755, Intel Xeon).", "PBEsol search for the perfect crystal's volume, in the DFT code (1 atoms): 8 s on 8 vCPUs (AMD EPYC).", "PBEsol single points on r²SCAN's structures, in the DFT code, 3 runs (193 atoms): 52 s each on one H100.", "RPBE search for the perfect crystal's volume, in the DFT code (1 atoms): 7 s on 8 vCPUs (AMD EPYC).", "RPBE single points on r²SCAN's structures, in the DFT code, 3 runs (193 atoms): 54 to 55 s each on one H100."]}